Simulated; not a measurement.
{"material": "Fd-3m Co₃O₄(111) on Cm ScAl₃N₄(010) [wurtzite (11-20)]", "family": "junctions of semiconductors and insulators", "design": {"substrate": "ScAl3N4", "film": "Co3O4", "fit": 1}, "method": "One abrupt interface between two stoichiometric slabs in vacuum, at 0 K, with the film strained to the substrate. Indices are on the axes of each space group's standard setting. Each crystal was relaxed beforehand in r²SCAN+rVV10 in VASP. The learned potential PET-MAD ranked its faces and endings, and with D3 chose the arrangement, and but for magnetic metals and some other magnets set the film's thinning and inner displacements and each slab's far face, which DFT holds as they are. r²SCAN+rVV10 in our DFT code (PAW, 480 eV, dipole correction) relaxed up to 6 Å on each side of the interface, and the same atoms of each slab alone, for up to three pairs of endings. The values are those of the pair with the highest work of separation less the cost of its two cuts, which is the potential's less what the bare slabs gain in DFT. Band edges are those of the unstrained bulk crystals in HSE06, plus any spin–orbit shift from r²SCAN in VASP, lined up by the atoms' potentials in each slab's middle, and followed to the interface along any field there.", "check_against_measurements": {"summary": "The valence offsets were compared with published measurements on 103 pairs, whatever face was measured, and the conduction offsets on 40, many of them derived from measured gaps. They were 0.91 and 0.93 eV off (root mean square). Half of the valence offsets were within 0.38 eV, but 19 missed by over 1 eV, and the worst by 3.9 eV. Sorted afterwards, those with a face that is said to be made neutral by a partly filled plane, or with a warning of a field, did no better than predicting no change, and those with a gap of over 6 eV were about 1.2 eV off. The work and the dipole are unchecked. About a fifth of the library was added after this comparison: most of its magnets, ordered alloys and semimetals, every crystal of over 24 atoms, and those with Pr, Nd or a noble gas.", "properties": {"valence offset": {"bar": "missed, with a mean error in a change of 0.92 eV, against a bar of 0.35 and 1.76 for predicting no change", "least_change_taken_as_resolved": "0.95 eV"}, "conduction offset": {"bar": "missed, with a mean error in a change of 0.70 eV, against a bar of 0.35 and 1.42 for predicting no change", "least_change_taken_as_resolved": "0.95 eV"}}}, "known_limit": "Our DFT code often warns that a k-mesh, which is shifted off Γ, lacks the crystal's symmetry. For 107 bulk crystals with that warning, the HSE06 gaps were within 0.1 eV of VASP's. Its effect on the slabs is untested.", "warnings": ["HSE06 can miss a magnet's gap by over 1 eV. It makes those of iron(III)'s and chromium(III)'s oxides too wide, and those of manganese(II)'s compounds too narrow.", "ScAl₃N₄ is a small ordered cell, which stands for a crystal whose mixed atoms are usually disordered. Its gap and band edges may differ from a random one's by a few tenths of an eV.", "Nothing tests how far the two crystals would react in time, or whether this interface could be grown. Other faces, endings or oxygen contents can give very different values."], "caution": "Some of these results are doubtful; see the notes after them.", "substrate": {"formula": "ScAl3N4", "space_group": "Cm", "lattice_lengths_A": [11.554, 3.202, 5.592], "face": "(010)", "cells_in_the_ending": 1, "outer_planes_before_relaxing": "ScAl₃N₄, ScAl₃N₄ at 1.6 Å", "on_the_relaxed_bare_face": "each element's outermost atom lies at a depth of 0.0 Å for Sc, 0.1 Å for N and 0.4 Å for Al", "hse06_gap_eV": 5.04, "r2scan_rvv10_gap_without_spin_orbit_coupling_eV": 4.23, "spin_orbit_coupling_included": false, "bare_ionisation_energy_eV": 6.02, "bare_electron_affinity_eV": 0.98}, "film": {"formula": "Co3O4", "space_group": "Fd-3m", "lattice_lengths_A": [8.024, 8.024, 8.024], "face": "(111)", "cells_in_the_ending": 2, "outer_planes_before_relaxing": "Co, Co₂ at 0.6 Å, O₈ at 1.2 Å, Co₆ at 2.3 Å", "on_the_relaxed_bare_face": "each element's outermost atom lies at a depth of 0.0 Å for Co and 1.1 Å for O", "space_group_note": "The group is that without the spins. The cell was relaxed in a magnetic order of lower symmetry.", "note": "The lattice lengths are the unstrained crystal's, and the bare levels the strained film's.", "hse06_gap_eV": 3.2, "r2scan_rvv10_gap_without_spin_orbit_coupling_eV": 1.04, "spin_orbit_coupling_included": false, "bare_ionisation_energy_eV": 5.69, "bare_electron_affinity_eV": 2.49}, "fit": "2 cells of Co₃O₄(111) on 1 of ScAl₃N₄(010), with [1-10] along [001], in 56.5 Å² and 236 atoms; the film is strained by +2.9% and −1.4% in the plane and −0.8% along its normal", "values": {"valence_offset_eV": 0.21, "conduction_offset_eV": -1.63, "work_of_separation_J_per_m2": 1.96, "shortest_distance_across_A": 1.91, "interface_dipole_eV": -0.13, "alignment": "straddling (type I), with the lower conduction edge in Co₃O₄ and the higher valence edge in Co₃O₄"}, "standard_errors": {}, "definitions": {"valence_offset_eV": "The film's valence edge less the substrate's.", "conduction_offset_eV": "The film's conduction edge less the substrate's.", "work_of_separation_J_per_m2": "The energy to part the interface into two relaxed slabs, with the film still strained.", "shortest_distance_across_A": "The shortest distance between an atom of the substrate and one of the film.", "interface_dipole_eV": "How far joining raises the film's levels against the substrate's, from where a common vacuum level puts them."}, "search": ["the learned potential PET-MAD, with D3's dispersion, relaxed 32 placings, and has a work of separation of 2.09 J/m² for this one", "ScAl₃N₄ ends, before relaxing and in one cell of its face, in ScAl₃N₄, ScAl₃N₄ at 1.6 Å", "Co₃O₄(111) is made neutral by a partly filled outer plane, and ends, before relaxing and in 2 cells of its face, in Co, Co₂ at 0.6 Å, O₈ at 1.2 Å, Co₆ at 2.3 Å", "ScAl₃N₄'s indices are on its ordered cell's axes, and its (010) is the (11-20) face of its parent wurtzite", "the potential has no spin, and was given Ni in place of Co", "in the search, magnetic Co₃O₄ kept its bulk's structure throughout"], "other_endings": [], "bonding": "shortest distance across 1.91 Å (Co–N, the film's atom first); contacts within 1.17 times their covalent radii and 0.7 Å of both atoms' shortest: Co–N 5.3 per nm² at 1.91–2.00 Å, O–Al 1.8 per nm² at 1.98 Å, O–Sc 1.8 per nm² at 2.11 Å, Co–Al 5.3 per nm² at 2.33–2.74 Å", "magnetism": ["bulk Co₃O₄ is antiferromagnetic, with 2.5 µB on Co, which came lowest from 2 collinear starts in VASP's r²SCAN before it was relaxed, by 16 meV for each magnetic atom; longer and non-collinear orders weren't tried, and the real crystal's may differ", "in our DFT code's spheres, which differ from VASP's, its magnetic atoms nearest the interface have 2.2 to 2.5 µB on Co, against 2.2 to 2.4 µB on Co at the bare face; inside the slab they have 2.3 µB on Co", "Co₃O₄'s cells are counted as magnetic ones, and its slab's moments needn't cancel", "with spins started as in the bulk, the joined cell has 2.0 µB, and its parts 0.0"], "moments_of_the_structures_atoms_bohr_magnetons": [-0.0, -0.0, 0.0, 0.0, 0.0, -0.0, -0.0, 0.0, 0.0, 0.0, -0.0, -0.0, 0.0, 0.0, 0.0, -0.0, 0.0, 0.0, -0.0, -0.0, -0.0, -0.0, 0.0, 0.0, -0.0, 0.0, -0.0, -0.0, 0.0, 0.0, -0.0, 0.0, 0.0, 0.0, 0.0, 0.0, -0.0, -0.0, 0.0, 0.0, -0.0, -0.0, -0.0, -0.0, 0.0, 0.0, -0.0, 0.0, 0.0, 0.0, 0.0, 0.0, -0.0, -0.0, 0.0, 0.0, 0.0, -0.0, -0.0, -0.0, 0.0, 0.0, -0.0, 0.0, 0.0, 0.0, 0.0, 0.0, -0.0, -0.0, 0.0, 0.0, 0.0, 0.0, -0.0, -0.0, 0.0, 0.01, -0.0, 0.0, 0.0, -0.0, 0.0, 0.0, -0.01, -0.0, 0.0, 0.01, 0.0, -0.0, -0.0, -0.01, 0.0, 0.11, 0.03, 0.02, 2.25, -2.46, -2.28, -0.3, 0.01, -0.3, 0.03, -0.18, 0.02, 0.0, 0.0, -0.02, 0.0, -0.01, -0.12, -0.14, -0.12, -0.06, -0.06, 0.04, 0.05, 0.04, 0.05, 0.04, 0.05, 2.32, 2.32, 0.0, -0.0, -2.33, -2.33, -0.05, -0.05, -0.05, -0.05, -0.04, -0.05, 0.05, 0.05, -0.0, 0.0, -0.0, 0.0, -0.0, 0.0, -0.05, -0.05, 0.05, 0.04, 0.05, 0.05, 0.04, 0.05, 2.32, 2.32, -0.0, 0.0, -2.32, -2.32, -0.05, -0.04, -0.05, -0.05, -0.04, -0.05, 0.05, 0.05, -0.0, -0.0, -0.0, -0.0, -0.0, -0.0, -0.05, -0.05, 0.05, 0.04, 0.05, 0.05, 0.04, 0.05, 2.32, 2.32, 0.0, 0.0, -2.32, -2.32, -0.05, -0.04, -0.05, -0.05, -0.04, -0.05, 0.05, 0.05, 0.0, 0.0, 0.0, -0.0, -0.0, 0.0, -0.05, -0.05, 0.05, 0.04, 0.05, 0.05, 0.05, 0.05, 2.35, 2.32, 0.0, -0.0, -2.33, -2.32, -0.04, -0.04, -0.04, -0.04, -0.04, -0.04, 0.05, 0.06, 0.04, 0.1, 0.04, 0.02, 0.04, 0.12, 0.01, -0.0, 0.06, 0.13, 0.08, 0.26, 0.12, 0.14, 2.21, 2.5, -0.78], "structure": {"cell_A": [[5.592, 0.0, 0.0], [0.0, 10.111, 0.0], [0.0, 0.0, 56.0]], "symbols": "Sc Al Al Al N N N N Sc Al Al Al N N N N Sc Al Al Al N N N N Sc Al Al Al N N N N Sc Al Al Al N N N N Sc Al Al Al N N N N Sc Al Al Al N N N N Sc Al Al Al N N N N Sc Al Al Al N N N N Sc Al Al Al N N N N Sc Al Al Al N N N N Sc Al Al Al N N N N Co Co Co O O O O O O O O Co Co Co Co Co Co O O O O O O O O Co Co Co Co Co Co O O O O O O O O Co Co Co Co Co Co O O O O O O O O Co Co Co Co Co Co O O O O O O O O Co Co Co Co Co Co O O O O O O O O Co Co Co Co Co Co O O O O O O O O Co Co Co Co Co Co O O O O O O O O Co Co Co Co Co Co O O O O O O O O Co Co Co Co Co Co O O O O O O O O Co Co Co", "substrate_atoms": 96, "positions_from_the_learned_potential_A": [[2.72, 4.99, 7.06], [4.48, 2.71, 7.64], [3.01, 0.13, 7.51], [4.41, 7.66, 7.54], [4.64, 4.47, 7.34], [2.86, 1.93, 7.43], [4.55, 9.41, 7.14], [2.78, 6.93, 7.42], [0.03, 10.06, 8.73], [1.87, 7.6, 8.88], [5.57, 5.1, 8.83], [1.83, 2.55, 8.88], [2.0, 9.51, 8.87], [0.0, 7.06, 8.89], [1.73, 4.41, 8.75], [0.01, 2.03, 8.93], [2.77, 5.04, 10.41], [4.69, 2.62, 10.52], [2.84, 0.04, 10.48], [4.64, 7.6, 10.5], [4.78, 4.52, 10.48], [2.82, 2.01, 10.48], [4.58, 9.48, 10.41], [2.78, 7.12, 10.5], [0.0, 10.11, 12.07], [1.91, 7.68, 12.07], [0.04, 5.11, 12.07], [1.86, 2.54, 12.07], [2.0, 9.58, 12.07], [0.04, 7.07, 12.07], [1.76, 4.41, 12.07], [0.0, 2.08, 12.07], [2.8, 5.05, 13.67], [4.7, 2.63, 13.67], [2.83, 0.05, 13.67], [4.66, 7.6, 13.67], [4.79, 4.53, 13.67], [2.84, 2.01, 13.67], [4.55, 9.47, 13.67], [2.8, 7.13, 13.67], [0.0, 10.11, 15.27], [1.91, 7.68, 15.27], [0.04, 5.11, 15.27], [1.86, 2.54, 15.27], [2.0, 9.58, 15.27], [0.04, 7.07, 15.27], [1.76, 4.41, 15.27], [0.0, 2.08, 15.27], [2.8, 5.05, 16.87], [4.7, 2.63, 16.87], [2.83, 0.05, 16.87], [4.66, 7.6, 16.87], [4.79, 4.53, 16.87], [2.84, 2.01, 16.87], [4.55, 9.47, 16.87], [2.8, 7.13, 16.87], [0.0, 10.11, 18.47], [1.91, 7.68, 18.47], [0.04, 5.11, 18.47], [1.86, 2.54, 18.47], [2.0, 9.58, 18.47], [0.04, 7.07, 18.47], [1.76, 4.41, 18.47], [0.0, 2.08, 18.47], [2.78, 5.05, 20.1], [4.68, 2.61, 20.02], [2.83, 0.03, 20.06], [4.65, 7.62, 20.06], [4.77, 4.52, 20.03], [2.82, 2.01, 20.04], [4.58, 9.49, 20.11], [2.8, 7.12, 20.08], [0.0, 10.08, 21.77], [1.89, 7.63, 21.69], [5.57, 5.12, 21.6], [1.81, 2.57, 21.57], [1.98, 9.52, 21.62], [0.01, 7.07, 21.67], [1.72, 4.46, 21.75], [5.58, 2.06, 21.6], [2.65, 5.01, 23.48], [4.6, 2.59, 23.12], [2.8, 10.1, 23.19], [4.63, 7.61, 23.28], [4.61, 4.5, 23.12], [2.82, 1.94, 23.07], [4.51, 9.45, 23.41], [2.8, 7.12, 23.4], [5.42, 10.06, 25.19], [1.86, 7.89, 24.9], [0.03, 5.13, 24.5], [1.69, 2.24, 24.48], [1.75, 9.73, 24.66], [0.19, 6.98, 24.67], [1.44, 4.04, 24.86], [5.46, 1.91, 24.62], [2.78, 1.55, 48.94], [2.78, 8.29, 48.37], [5.58, 3.23, 48.37], [4.32, 7.36, 47.73], [2.78, 0.04, 47.73], [1.24, 7.36, 47.73], [1.53, 2.3, 47.73], [5.58, 5.09, 47.73], [4.03, 2.3, 47.73], [2.78, 4.92, 47.61], [5.58, 9.97, 47.61], [4.18, 0.71, 46.64], [2.78, 3.23, 46.64], [1.38, 0.71, 46.64], [1.38, 5.76, 46.64], [5.58, 8.29, 46.64], [4.18, 5.76, 46.64], [2.78, 1.55, 45.67], [5.58, 6.6, 45.67], [1.24, 9.22, 45.55], [2.78, 6.43, 45.55], [4.32, 9.22, 45.55], [4.03, 4.16, 45.55], [5.58, 1.38, 45.55], [1.53, 4.16, 45.55], [2.78, 8.29, 44.92], [5.58, 3.23, 44.92], [2.78, 4.92, 44.35], [5.58, 9.97, 44.35], [2.78, 1.55, 43.77], [5.58, 6.6, 43.77], [4.32, 0.62, 43.14], [2.78, 3.41, 43.14], [1.24, 0.62, 43.14], [1.53, 5.67, 43.14], [5.58, 8.46, 43.14], [4.03, 5.67, 43.14], [2.78, 8.29, 43.02], [5.58, 3.23, 43.02], [4.18, 4.08, 42.05], [2.78, 6.6, 42.05], [1.38, 4.08, 42.05], [1.38, 9.13, 42.05], [5.58, 1.55, 42.05], [4.18, 9.13, 42.05], [2.78, 4.92, 41.08], [5.58, 9.97, 41.08], [1.24, 2.48, 40.96], [2.78, 9.8, 40.96], [4.32, 2.48, 40.96], [4.03, 7.53, 40.96], [5.58, 4.75, 40.96], [1.53, 7.53, 40.96], [2.78, 1.55, 40.32], [5.58, 6.6, 40.32], [2.78, 8.29, 39.75], [5.58, 3.23, 39.75], [2.78, 4.92, 39.18], [5.58, 9.97, 39.18], [4.32, 3.99, 38.54], [2.78, 6.78, 38.54], [1.24, 3.99, 38.54], [1.53, 9.05, 38.54], [5.58, 1.72, 38.54], [4.03, 9.05, 38.54], [2.78, 1.55, 38.42], [5.58, 6.6, 38.42], [4.18, 7.45, 37.45], [2.78, 9.97, 37.45], [1.38, 7.45, 37.45], [1.38, 2.39, 37.45], [5.58, 4.92, 37.45], [4.18, 2.39, 37.45], [2.78, 8.29, 36.48], [5.58, 3.23, 36.48], [1.24, 5.85, 36.36], [2.78, 3.06, 36.36], [4.32, 5.85, 36.36], [4.03, 0.79, 36.36], [5.58, 8.12, 36.36], [1.53, 0.79, 36.36], [2.78, 4.92, 35.73], [5.58, 9.97, 35.73], [2.78, 1.55, 35.15], [5.58, 6.6, 35.15], [2.78, 8.29, 34.58], [5.58, 3.23, 34.58], [4.32, 7.36, 33.95], [2.78, 0.04, 33.95], [1.24, 7.36, 33.95], [1.53, 2.3, 33.95], [5.58, 5.09, 33.95], [4.03, 2.3, 33.95], [2.78, 4.92, 33.83], [5.58, 9.97, 33.83], [4.18, 0.71, 32.86], [2.78, 3.23, 32.86], [1.38, 0.71, 32.86], [1.38, 5.76, 32.86], [5.58, 8.29, 32.86], [4.18, 5.76, 32.86], [2.78, 1.55, 31.89], [5.58, 6.6, 31.89], [1.24, 9.22, 31.77], [2.78, 6.43, 31.77], [4.32, 9.22, 31.77], [4.03, 4.16, 31.77], [5.58, 1.38, 31.77], [1.53, 4.16, 31.77], [2.78, 8.29, 31.13], [5.58, 3.23, 31.13], [2.78, 4.92, 30.56], [5.58, 9.97, 30.56], [2.78, 1.55, 29.98], [5.58, 6.6, 29.98], [4.32, 0.62, 29.35], [2.78, 3.41, 29.35], [1.24, 0.62, 29.35], [1.53, 5.67, 29.35], [5.58, 8.46, 29.35], [4.03, 5.67, 29.35], [2.78, 8.29, 29.23], [5.58, 3.23, 29.23], [4.18, 4.08, 28.26], [2.78, 6.6, 28.26], [1.38, 4.08, 28.26], [1.38, 9.13, 28.26], [5.58, 1.55, 28.26], [4.18, 9.13, 28.26], [2.78, 4.92, 27.29], [5.58, 9.97, 27.29], [1.24, 2.48, 27.17], [2.78, 9.8, 27.17], [4.32, 2.48, 27.17], [4.03, 7.53, 27.17], [5.58, 4.75, 27.17], [1.53, 7.53, 27.17], [2.78, 1.55, 26.54], [5.58, 6.6, 26.54], [5.58, 3.23, 25.96]], "relaxed_positions_A": [[2.72, 4.99, 7.06], [4.48, 2.71, 7.64], [3.01, 0.13, 7.51], [4.41, 7.66, 7.54], [4.64, 4.47, 7.34], [2.86, 1.93, 7.43], [4.55, 9.41, 7.14], [2.78, 6.93, 7.42], [0.03, 10.06, 8.73], [1.87, 7.6, 8.88], [5.57, 5.1, 8.83], [1.83, 2.55, 8.88], [2.0, 9.51, 8.87], [0.0, 7.06, 8.89], [1.73, 4.41, 8.75], [0.01, 2.03, 8.93], [2.77, 5.04, 10.41], [4.69, 2.62, 10.52], [2.84, 0.04, 10.48], [4.64, 7.6, 10.5], [4.78, 4.52, 10.48], [2.82, 2.01, 10.48], [4.58, 9.48, 10.41], [2.78, 7.12, 10.5], [0.0, 10.11, 12.07], [1.91, 7.68, 12.07], [0.04, 5.11, 12.07], [1.86, 2.54, 12.07], [2.0, 9.58, 12.07], [0.04, 7.07, 12.07], [1.76, 4.41, 12.07], [0.0, 2.08, 12.07], [2.8, 5.05, 13.67], [4.7, 2.63, 13.67], [2.83, 0.05, 13.67], [4.66, 7.6, 13.67], [4.79, 4.53, 13.67], [2.84, 2.01, 13.67], [4.55, 9.47, 13.67], [2.8, 7.13, 13.67], [0.0, 10.11, 15.27], [1.91, 7.68, 15.27], [0.04, 5.11, 15.27], [1.86, 2.54, 15.27], [2.0, 9.58, 15.27], [0.04, 7.07, 15.27], [1.76, 4.41, 15.27], [0.0, 2.08, 15.27], [2.8, 5.05, 16.87], [4.7, 2.63, 16.87], [2.83, 0.05, 16.87], [4.66, 7.6, 16.87], [4.79, 4.53, 16.87], [2.84, 2.01, 16.87], [4.55, 9.47, 16.87], [2.8, 7.13, 16.87], [0.0, 10.11, 18.47], [1.91, 7.68, 18.47], [0.04, 5.11, 18.47], [1.86, 2.54, 18.47], [2.0, 9.58, 18.47], [0.04, 7.07, 18.47], [1.76, 4.41, 18.47], [0.0, 2.08, 18.47], [2.78, 5.04, 20.1], [4.68, 2.6, 20.04], [2.83, 0.04, 20.06], [4.64, 7.62, 20.07], [4.77, 4.51, 20.03], [2.82, 2.02, 20.04], [4.58, 9.5, 20.12], [2.79, 7.11, 20.08], [-0.01, 10.04, 21.81], [1.88, 7.63, 21.7], [5.57, 5.12, 21.6], [1.8, 2.56, 21.58], [1.97, 9.52, 21.6], [-0.01, 7.08, 21.69], [1.72, 4.46, 21.74], [5.57, 2.03, 21.61], [2.68, 5.0, 23.47], [4.6, 2.57, 23.14], [2.75, 10.1, 23.2], [4.58, 7.6, 23.31], [4.63, 4.48, 23.11], [2.8, 1.93, 23.09], [4.45, 9.44, 23.44], [2.74, 7.1, 23.4], [5.36, 10.11, 25.2], [1.78, 7.88, 24.9], [0.05, 5.12, 24.49], [1.67, 2.26, 24.5], [1.64, 9.71, 24.6], [0.1, 6.93, 24.73], [1.49, 4.07, 24.87], [5.43, 1.98, 24.7], [2.92, 1.72, 48.94], [2.92, 8.46, 48.37], [5.71, 3.4, 48.37], [4.46, 7.53, 47.74], [2.92, 0.21, 47.74], [1.37, 7.53, 47.74], [1.66, 2.47, 47.74], [5.71, 5.26, 47.74], [4.17, 2.47, 47.74], [2.92, 5.09, 47.62], [5.71, 10.14, 47.62], [4.31, 0.88, 46.65], [2.92, 3.4, 46.65], [1.52, 0.88, 46.65], [1.52, 5.93, 46.65], [5.71, 8.46, 46.65], [4.31, 5.93, 46.65], [2.92, 1.72, 45.68], [5.71, 6.77, 45.68], [1.37, 9.39, 45.56], [2.92, 6.6, 45.56], [4.46, 9.39, 45.56], [4.17, 4.33, 45.56], [5.71, 1.55, 45.56], [1.66, 4.33, 45.56], [2.92, 8.46, 44.92], [5.71, 3.4, 44.92], [2.92, 5.09, 44.35], [5.71, 10.14, 44.35], [2.92, 1.72, 43.77], [5.71, 6.77, 43.77], [4.46, 0.79, 43.14], [2.92, 3.58, 43.14], [1.37, 0.79, 43.14], [1.66, 5.84, 43.14], [5.71, 8.63, 43.14], [4.17, 5.84, 43.14], [2.92, 8.46, 43.02], [5.71, 3.4, 43.02], [4.31, 4.25, 42.05], [2.92, 6.77, 42.05], [1.52, 4.25, 42.05], [1.52, 9.3, 42.05], [5.71, 1.72, 42.05], [4.31, 9.3, 42.05], [2.92, 5.09, 41.08], [5.71, 10.14, 41.08], [1.37, 2.65, 40.96], [2.92, 9.97, 40.96], [4.46, 2.65, 40.96], [4.17, 7.7, 40.96], [5.71, 4.92, 40.96], [1.66, 7.7, 40.96], [2.92, 1.72, 40.33], [5.71, 6.77, 40.33], [2.92, 8.46, 39.75], [5.71, 3.4, 39.75], [2.92, 5.09, 39.18], [5.71, 10.14, 39.18], [4.46, 4.16, 38.55], [2.92, 6.95, 38.55], [1.37, 4.16, 38.55], [1.66, 9.22, 38.55], [5.71, 1.89, 38.55], [4.17, 9.22, 38.55], [2.92, 1.72, 38.43], [5.71, 6.77, 38.43], [4.31, 7.62, 37.46], [2.92, 10.14, 37.46], [1.52, 7.62, 37.46], [1.52, 2.56, 37.46], [5.71, 5.09, 37.46], [4.31, 2.56, 37.46], [2.92, 8.46, 36.48], [5.71, 3.4, 36.48], [1.37, 6.02, 36.37], [2.92, 3.23, 36.37], [4.46, 6.02, 36.37], [4.17, 0.96, 36.37], [5.71, 8.29, 36.37], [1.66, 0.96, 36.37], [2.92, 5.09, 35.73], [5.71, 10.14, 35.73], [2.92, 1.72, 35.16], [5.71, 6.77, 35.16], [2.92, 8.46, 34.58], [5.71, 3.4, 34.58], [4.46, 7.53, 33.95], [2.92, 0.21, 33.95], [1.37, 7.53, 33.95], [1.66, 2.47, 33.95], [5.71, 5.26, 33.95], [4.17, 2.47, 33.95], [2.92, 5.09, 33.83], [5.71, 10.14, 33.83], [4.31, 0.88, 32.86], [2.92, 3.4, 32.86], [1.52, 0.88, 32.86], [1.52, 5.93, 32.86], [5.71, 8.46, 32.86], [4.31, 5.93, 32.86], [2.92, 1.72, 31.89], [5.71, 6.77, 31.89], [1.37, 9.39, 31.77], [2.92, 6.6, 31.77], [4.46, 9.39, 31.77], [4.17, 4.33, 31.77], [5.71, 1.55, 31.77], [1.66, 4.33, 31.77], [2.91, 8.43, 31.11], [5.71, 3.37, 31.16], [2.91, 5.1, 30.57], [5.73, 10.13, 30.55], [2.91, 1.74, 29.97], [5.71, 6.82, 29.97], [4.45, 0.75, 29.35], [2.91, 3.6, 29.41], [1.4, 0.72, 29.32], [1.64, 5.85, 29.32], [5.76, 8.64, 29.35], [4.16, 5.85, 29.36], [2.9, 8.42, 29.18], [5.72, 3.36, 29.26], [4.3, 4.26, 28.31], [2.93, 6.75, 28.19], [1.55, 4.26, 28.28], [1.56, 9.28, 28.17], [5.71, 1.7, 28.29], [4.33, 9.28, 28.26], [2.95, 5.09, 27.32], [5.7, 10.15, 27.28], [1.44, 2.63, 27.29], [3.01, 9.97, 27.16], [4.41, 2.66, 27.25], [4.29, 7.66, 27.33], [5.7, 4.89, 27.21], [1.71, 7.65, 26.86], [2.89, 1.63, 26.88], [5.65, 6.71, 26.72], [5.63, 3.36, 26.0]], "largest_force_eV_per_A": 0.068}, "notes_on_the_results": {"warnings": ["Alone, the slab of Co₃O₄ has states deep in its gap, as a face that isn't fully reconstructed does. Its bare levels, the dipole and the work may therefore be far from a real surface's, and so may the line-up where the crystals hardly bond."]}, "run_times": ["structure search with the learned potential PET-MAD and D3 (236 atoms): 507 s on 16 vCPUs (AMD EPYC).", "r²SCAN+rVV10 potentials and edges of a bulk crystal in our DFT code, 2 runs (8 to 14 atoms): 4 to 15 s each on 16 vCPUs (AMD EPYC).", "HSE06 band edges of a bulk crystal in our DFT code, 2 runs (8 to 14 atoms): 8 to 31 s each on 16 vCPUs (AMD EPYC).", "r²SCAN+rVV10 relaxation of a slab in our DFT code, 3 runs (236 atoms): 2,771 to 4,205 s each on 60 vCPUs (Intel Xeon).", "r²SCAN+rVV10 single point of a slab in our DFT code (236 atoms): 728 s on 60 vCPUs (AMD EPYC).", "r²SCAN+rVV10 relaxation of a slab in our DFT code, 3 runs (96 to 140 atoms): 60 to 3,760 s each on 16 vCPUs (AMD EPYC).", "r²SCAN+rVV10 single point of a slab in our DFT code, 2 runs (96 to 140 atoms): 24 to 715 s each on 16 vCPUs (AMD EPYC)."]}